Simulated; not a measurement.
{"material": "amorphous Si₈₆Ta₉Sc₅ oxynitride with 20% N", "family": "silicate, aluminate and oxynitride glasses", "design": {"Al": 0, "Mg": 0, "Sr": 0, "La": 0, "Y": 0, "Sc": 5, "Ta": 9, "Ti": 0, "nitrogen": 20}, "nominal_atomic_percent": {"Si": 30.32, "Ta": 3.17, "Sc": 1.76, "O": 51.8, "N": 12.95}, "method": "One small cell of this glass, which a learned potential quenched from the melt. r²SCAN in the DFT code relaxed the atoms without spin, in a cell whose volume the potential had set, and HSE06 was run on the result. A gap lies between a cell's highest filled and lowest empty levels at Γ, so tail and defect states count. The formation energy is from the elements' crystals and O₂ and N₂ molecules, with no correction. The quench is many orders of magnitude faster than any real melt's, and the glass has no hydrogen or pores, so a deposited film may be denser or lighter. This composition may crystallise, unmix or lose nitrogen when it is really melted.", "check_against_measurements": "None of these values has been checked against measurements.", "atoms_in_the_cell": {"N": 10, "O": 40, "Sc": 1, "Si": 23, "Ta": 3}, "shows_crystalline_order": false, "formation_energy_ev_per_atom": -2.477, "r2scan_gap_ev": 3.135, "hse06_gap_ev": 4.15, "relaxation": {"converged": true, "steps": 8, "energy_change_ev": -0.147, "largest_force_left_ev_per_angstrom": 0.05}, "structure_from_the_learned_potential": {"cubic_cell_side_angstrom": 10.263, "positions_angstrom": {"N": [[9.542, 8.718, 6.729], [2.062, 9.767, 1.277], [4.654, 0.406, 2.713], [2.66, 5.372, 8.339], [7.328, 7.321, 5.549], [6.246, 1.699, 9.193], [7.197, 4.237, 8.899], [4.552, 3.334, 3.888], [4.406, 0.207, 8.088], [6.264, 3.428, 1.278]], "O": [[0.334, 9.778, 9.263], [0.181, 5.163, 7.223], [9.445, 5.791, 4.493], [3.971, 5.863, 0.366], [3.329, 8.345, 3.095], [4.629, 1.108, 5.379], [3.922, 2.866, 8.419], [0.578, 8.37, 3.09], [1.495, 3.019, 7.524], [5.376, 6.111, 8.52], [10.172, 4.068, 2.65], [3.993, 5.401, 2.795], [7.137, 10.04, 6.262], [0.279, 4.916, 9.791], [0.84, 1.754, 0.46], [5.753, 8.321, 1.825], [4.753, 6.024, 5.081], [6.539, 2.714, 6.598], [8.711, 2.911, 0.356], [6.84, 6.241, 3.155], [2.047, 9.14, 7.312], [9.66, 10.11, 1.564], [5.487, 8.642, 4.383], [0.551, 7.267, 8.483], [7.907, 6.876, 8.684], [3.538, 7.922, 9.016], [0.181, 3.462, 5.204], [7.274, 4.194, 4.103], [3.385, 4.095, 6.055], [1.921, 6.824, 1.561], [8.661, 9.43, 4.121], [1.948, 5.114, 4.203], [8.414, 7.907, 1.966], [2.087, 4.172, 1.228], [4.596, 8.176, 6.674], [3.68, 1.406, 0.334], [9.045, 2.922, 7.37], [2.658, 1.643, 3.064], [7.798, 5.027, 6.359], [6.792, 6.216, 0.608]], "Sc": [[8.934, 6.73, 7.106]], "Si": [[0.622, 0.127, 0.501], [4.157, 1.663, 3.88], [7.083, 2.962, 10.105], [9.38, 8.985, 2.719], [0.365, 4.661, 4.105], [7.59, 3.713, 7.33], [0.153, 3.537, 6.804], [3.892, 6.336, 9.102], [5.482, 7.453, 5.49], [2.955, 3.818, 7.565], [2.915, 5.517, 1.533], [8.232, 8.939, 5.636], [7.772, 5.677, 4.7], [1.964, 8.315, 2.227], [3.629, 8.965, 7.755], [3.215, 0.748, 1.751], [1.01, 5.708, 8.581], [6.819, 5.866, 9.266], [0.535, 8.853, 7.899], [4.822, 9.008, 2.985], [3.614, 4.784, 4.551], [4.55, 1.553, 9.243], [6.966, 7.236, 1.837]], "Ta": [[0.215, 3.514, 0.851], [5.863, 4.33, 2.808], [5.839, 0.982, 6.874]]}}, "structure_relaxed_by_dft": {"cubic_cell_side_angstrom": 10.263, "positions_angstrom": {"N": [[9.52, 8.706, 6.749], [2.06, 9.77, 1.265], [4.641, 0.41, 2.685], [2.652, 5.357, 8.36], [7.326, 7.31, 5.593], [6.262, 1.679, 9.258], [7.204, 4.229, 8.924], [4.543, 3.359, 3.872], [4.425, 0.207, 8.079], [6.265, 3.388, 1.316]], "O": [[0.338, 9.781, 9.263], [0.174, 5.176, 7.224], [9.454, 5.801, 4.47], [3.984, 5.854, 0.369], [3.34, 8.354, 3.092], [4.592, 1.115, 5.328], [3.963, 2.851, 8.375], [0.584, 8.374, 3.074], [1.491, 3.019, 7.535], [5.37, 6.09, 8.529], [10.149, 4.049, 2.65], [3.995, 5.454, 2.806], [7.124, 10.02, 6.249], [0.24, 4.904, 9.774], [0.85, 1.757, 0.468], [5.749, 8.3, 1.825], [4.733, 6.044, 5.097], [6.572, 2.667, 6.623], [8.71, 2.929, 0.381], [6.872, 6.267, 3.177], [2.046, 9.143, 7.321], [9.655, 10.112, 1.559], [5.505, 8.635, 4.375], [0.544, 7.265, 8.499], [7.862, 6.902, 8.711], [3.539, 7.916, 9.017], [0.19, 3.471, 5.209], [7.305, 4.19, 4.097], [3.364, 4.119, 6.054], [1.939, 6.847, 1.546], [8.664, 9.384, 4.116], [1.942, 5.11, 4.169], [8.429, 7.906, 1.931], [2.063, 4.215, 1.239], [4.601, 8.197, 6.669], [3.675, 1.439, 0.321], [9.056, 2.921, 7.391], [2.669, 1.703, 2.993], [7.816, 5.014, 6.372], [6.763, 6.18, 0.64]], "Sc": [[8.898, 6.713, 7.162]], "Si": [[0.617, 0.13, 0.5], [4.154, 1.691, 3.816], [7.083, 2.94, 10.134], [9.383, 8.972, 2.704], [0.361, 4.651, 4.095], [7.598, 3.701, 7.345], [0.152, 3.551, 6.81], [3.888, 6.329, 9.104], [5.482, 7.459, 5.493], [2.95, 3.808, 7.567], [2.926, 5.538, 1.544], [8.236, 8.921, 5.641], [7.79, 5.661, 4.692], [1.979, 8.325, 2.23], [3.634, 8.967, 7.761], [3.205, 0.758, 1.715], [1.0, 5.704, 8.584], [6.808, 5.855, 9.287], [0.528, 8.848, 7.9], [4.835, 9.016, 2.979], [3.619, 4.795, 4.539], [4.584, 1.544, 9.243], [6.97, 7.237, 1.852]], "Ta": [[0.223, 3.513, 0.855], [5.877, 4.342, 2.795], [5.797, 0.961, 6.806]]}}, "run_times": ["a learned potential's quench at 7 K/ps in LAMMPS, 4 melts to a run, 4 runs (397 to 400 atoms): 3,427 to 4,502 s each on 4 vCPUs (AMD EPYC).", "a learned potential's quench of 6 small cells in LAMMPS (79 atoms): 339 s on 4 vCPUs (AMD EPYC).", "r²SCAN relaxation, 6 runs (77 to 79 atoms): 27 to 82 s each on 16 vCPUs (AMD EPYC).", "r²SCAN single point, 6 runs (77 to 79 atoms): 6 to 14 s each on 16 vCPUs (AMD EPYC, Intel Xeon).", "HSE06 single point, 6 runs (77 to 79 atoms): 15 to 25 s each on 16 vCPUs (AMD EPYC, Intel Xeon)."]}